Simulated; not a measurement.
{"formula": "Ba6Nb2O11", "space_group": "P1", "property": "surface energy and band edges", "of": {"face": "(0 1 -3)", "terminations": ["half a plane of Ba2O2, with Ba2O at 0.30 Å, Ba2O at 0.45 Å, Ba2O2 at 0.73 Å and O at 0.89 Å beneath it as cut", "half a plane of Ba2O2, with O at 0.34 Å beneath it as cut"]}, "method": {"name": "r²SCAN on a slab", "program": "dft"}, "notes": ["The cut leaves half of one plane on each side, and a face that ends in a whole plane can have very different values.", "The slab's two sides differ, so its energy and stress are their means, and any pair of numbers is in the order of the terminations.", "The slab is bare and stoichiometric. A learned potential (PET-OMat) chose its cut.", "The remaining notes are on the crystal's structure and ground state.", "In a wide-gap oxide of Ti, V, Nb, Ta, Mo or W, the gap in r²SCAN is typically 0 to 15% below the measured edge of absorption, by our tests."], "caution": "Some of these results are doubtful; see the notes after them.", "structure": {"cell": {"a": 6.188, "b": 6.196, "c": 20.402, "alpha": 91.09, "beta": 97.44, "gamma": 119.54}, "sites": [["Ba", "1a", 0, 0, 0], ["Ba", "1a", 0.0391, 0.4949, 0.6838], ["Ba", "1a", 0.1097, 0.0774, 0.1837], ["Ba", "1a", 0.1797, 0.0384, 0.3732], ["Ba", "1a", 0.2681, 0.6294, 0.8735], ["Ba", "1a", 0.3885, 0.1807, 0.7159], ["Ba", "1a", 0.4752, 0.7615, 0.2161], ["Ba", "1a", 0.5282, 0.7223, 0.4058], ["Ba", "1a", 0.6174, 0.2939, 0.9053], ["Ba", "1a", 0.659, 0.8078, 0.5894], ["Ba", "1a", 0.7249, 0.3666, 0.0888], ["Ba", "1a", 0.9385, 0.4379, 0.5006], ["Nb", "1a", 0.2952, 0.1173, 0.5447], ["Nb", "1a", 0.3641, 0.6821, 0.0447], ["Nb", "1a", 0.7561, 0.3992, 0.2947], ["Nb", "1a", 0.8281, 0.8347, 0.7946], ["O", "1a", 0.0058, 0.5313, 0.3712], ["O", "1a", 0.0275, 0.4567, 0.9885], ["O", "1a", 0.1259, 0.8378, 0.6024], ["O", "1a", 0.1973, 0.9927, 0.8256], ["O", "1a", 0.1991, 0.7991, 0.1048], ["O", "1a", 0.2346, 0.3456, 0.6014], ["O", "1a", 0.3136, 0.4092, 0.1038], ["O", "1a", 0.3648, 0.8955, 0.4895], ["O", "1a", 0.4165, 0.9578, 0.9868], ["O", "1a", 0.4411, 0.4004, 0.2946], ["O", "1a", 0.4591, 0.6219, 0.7634], ["O", "1a", 0.4641, 0.387, 0.4854], ["O", "1a", 0.5226, 0.5571, 0.985], ["O", "1a", 0.5734, 0.0609, 0.3259], ["O", "1a", 0.6245, 0.2343, 0.6042], ["O", "1a", 0.7032, 0.9018, 0.0988], ["O", "1a", 0.7678, 0.9583, 0.8715], ["O", "1a", 0.8066, 0.2653, 0.2181], ["O", "1a", 0.8288, 0.5202, 0.7948], ["O", "1a", 0.8851, 0.738, 0.2636], ["O", "1a", 0.8872, 0.01, 0.7181], ["O", "1a", 0.9589, -0.0014, 0.4858]], "relaxed_in": "r²SCAN", "starting_structure": "a guess, made by putting other elements into another crystal's structure, and relaxing or resizing it with learned potentials", "slab": {"atoms": 190, "thickness_A": 22.0, "surface_cell": {"a": 6.19, "b": 24.66, "gamma": 91.3}}}, "values": {"mean_surface_energy_J_per_m2": null, "ionisation_energy_eV": null, "electron_affinity_eV": null}, "ground_state": {"method": "r²SCAN", "program": "dft", "energy_above_hull_meV_per_atom": 0, "magnetic_order": "none"}, "notes_on_the_results": {"notes": ["Those differ slightly, which adds to the error of any difference between the runs, and can by itself fail a check.", "As cut, the slab has an electric field inside, from a polar cut or from charge that passes between its sides, and it wasn't relaxed. Another termination of this face needn't have one. Such a field tilts a slab's levels, and makes its energy depend on its thickness. So its figures are unreliable, and none is given as a value.", "The cut breaks 17.0 Ba–O (2.57 to 2.96 Å) and 1.3 Nb–O (1.99 to 2.01 Å) bonds per nm², besides 2.6 Ba–O (3.43 to 3.48 Å) contacts, for the two new faces together."], "on_the_method": {"known_error": "None applies, since it gives no value."}}, "run_times": {"this_property": ["The learned potential PET-OMat, first guess at the structure, which DFT may not use (38 atoms): 11 s on 4 vCPUs (AMD EPYC).", "The learned potential PET-OMat, screening and relaxations of candidate slabs, 7 runs: from 1.9 min (at most 128 atoms, 1 face) to 11 min (at most 128 atoms, 15 faces) on 16 vCPUs (AMD EPYC), summing to 35 min.", "r²SCAN single point, 26 runs: from 15 s (38 atoms, 16 k-points) to 8.8 min (114 atoms, 27 k-points, cell with vacuum) on 16 vCPUs (AMD EPYC), summing to 88 min.", "r²SCAN single point, 6 runs (cell with vacuum): from 11 min (190 atoms, 27 k-points) to 15 min (228 atoms, 18 k-points) on 32 vCPUs (AMD EPYC), summing to 75 min.", "r²SCAN single point, 4 runs (76 atoms, cell with vacuum): from 6.6 min (16 k-points) to 36 min (81 k-points) on 16 vCPUs (AMD EPYC), summing to 82 min.", "r²SCAN single point with band energies (38 atoms, 16 k-points, bands at 1 k-point): 15 s on 16 vCPUs (AMD EPYC).", "r²SCAN single point with band energies (38 atoms, 9 k-points, bands at 1 k-point): 29 s on 4 vCPUs (AMD EPYC).", "HSE06 single point with band energies (38 atoms, 9 k-points, bands at 5 k-points): 70 s on 16 vCPUs (AMD EPYC).", "Together these used 95 vCPU-hours.", "These runs were for 12 cuts of its faces together."]}}